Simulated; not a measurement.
{"material": "Ia-3 Y₂O₃(110) on Pnma GdGaO₃(100)", "family": "junctions of semiconductors and insulators", "design": {"substrate": "GdGaO3", "film": "Y2O3", "fit": 1}, "method": "One abrupt interface between two stoichiometric slabs in vacuum, at 0 K, with the film strained to the substrate. Indices are on the axes of each space group's standard setting. Each crystal was relaxed beforehand in r²SCAN+rVV10 in VASP. The learned potential PET-MAD ranked its faces and endings, and with D3 chose the arrangement, and but for magnetic metals and some other magnets set the film's thinning and inner displacements and each slab's far face, which DFT holds as they are. r²SCAN+rVV10 in our DFT code (PAW, 480 eV, dipole correction) relaxed up to 6 Å on each side of the interface, and the same atoms of each slab alone, for up to three pairs of endings. The values are those of the pair with the highest work of separation less the cost of its two cuts, which is the potential's less what the bare slabs gain in DFT. Band edges are those of the unstrained bulk crystals in HSE06, plus any spin–orbit shift from r²SCAN in VASP, lined up by the atoms' potentials in each slab's middle, and followed to the interface along any field there.", "check_against_measurements": {"summary": "The valence offsets were compared with published measurements on 103 pairs, whatever face was measured, and the conduction offsets on 40, many of them derived from measured gaps. They were 0.91 and 0.93 eV off (root mean square). Half of the valence offsets were within 0.38 eV, but 19 missed by over 1 eV, and the worst by 3.9 eV. Sorted afterwards, those with a face that is said to be made neutral by a partly filled plane, or with a warning of a field, did no better than predicting no change, and those with a gap of over 6 eV were about 1.2 eV off. The work and the dipole are unchecked. About a fifth of the library was added after this comparison: most of its magnets, ordered alloys and semimetals, every crystal of over 24 atoms, and those with Pr, Nd or a noble gas.", "properties": {"valence offset": {"bar": "missed, with a mean error in a change of 0.92 eV, against a bar of 0.35 and 1.76 for predicting no change", "least_change_taken_as_resolved": "0.95 eV"}, "conduction offset": {"bar": "missed, with a mean error in a change of 0.70 eV, against a bar of 0.35 and 1.42 for predicting no change", "least_change_taken_as_resolved": "0.95 eV"}}}, "known_limit": "Where our DFT code holds a lanthanide's 4f shell in the core, it uses pslibrary's PAW files with an added f projector. That projector was set by agreement with VASP, so a repeat in VASP isn't wholly independent.", "warnings": ["The 4f electrons of Gd are held in the core, as for a trivalent atom, by pslibrary's PAW files with an added f projector that was set by agreement with VASP.", "Only those faces of Y₂O₃ that have small cells were tried, so it may have one of lower energy.", "Nothing tests how far the two crystals would react in time, or whether this interface could be grown. Other faces, endings or oxygen contents can give very different values."], "substrate": {"formula": "GdGaO3", "space_group": "Pnma", "lattice_lengths_A": [5.528, 7.578, 5.285], "face": "(100)", "cells_in_the_ending": 1, "outer_planes_before_relaxing": "O₂, GdO at 0.8 Å, Ga₂O at 1.2 Å, Gd at 1.5 Å", "on_the_relaxed_bare_face": "each element's outermost atom lies at a depth of 0.0 Å for O, 0.6 Å for Gd and 1.0 Å for Ga", "hse06_gap_eV": 5.82, "r2scan_rvv10_gap_without_spin_orbit_coupling_eV": 4.77, "spin_orbit_coupling_included": true, "bare_ionisation_energy_eV": 7.8, "bare_electron_affinity_eV": 1.98}, "film": {"formula": "Y2O3", "space_group": "Ia-3", "lattice_lengths_A": [10.585, 10.585, 10.585], "face": "(110)", "cells_in_the_ending": 1, "outer_planes_before_relaxing": "YO₃, Y₃O₂ at 0.4 Å, O at 0.6 Å, Y₃O₃ at 2.1 Å", "on_the_relaxed_bare_face": "each element's outermost atom lies at a depth of 0.0 Å for O and 0.2 Å for Y", "note": "The lattice lengths are the unstrained crystal's, and the bare levels the strained film's.", "hse06_gap_eV": 5.68, "r2scan_rvv10_gap_without_spin_orbit_coupling_eV": 4.61, "spin_orbit_coupling_included": true, "bare_ionisation_energy_eV": 6.08, "bare_electron_affinity_eV": 0.4}, "fit": "1 cell of Y₂O₃(110) on 2 of GdGaO₃(100), with [1-11] along [01-1], in 80.1 Å² and 240 atoms; the film is strained by +1.2% and −0.1% in the plane and −0.3% along its normal", "values": {"valence_offset_eV": 0.57, "conduction_offset_eV": 0.42, "work_of_separation_J_per_m2": 1.8, "shortest_distance_across_A": 2.2, "interface_dipole_eV": -1.15, "alignment": "staggered (type II), with the lower conduction edge in GdGaO₃ and the higher valence edge in Y₂O₃"}, "standard_errors": {}, "definitions": {"valence_offset_eV": "The film's valence edge less the substrate's.", "conduction_offset_eV": "The film's conduction edge less the substrate's.", "work_of_separation_J_per_m2": "The energy to part the interface into two relaxed slabs, with the film still strained.", "shortest_distance_across_A": "The shortest distance between an atom of the substrate and one of the film.", "interface_dipole_eV": "How far joining raises the film's levels against the substrate's, from where a common vacuum level puts them."}, "search": ["the learned potential PET-MAD, with D3's dispersion, relaxed 32 placings of 2 pairs of endings, and has a work of separation of 1.86 J/m² for this one", "GdGaO₃ ends, before relaxing and in one cell of its face, in O₂, GdO at 0.8 Å, Ga₂O at 1.2 Å, Gd at 1.5 Å", "Y₂O₃ ends, before relaxing and in one cell of its face, in YO₃, Y₃O₂ at 0.4 Å, O at 0.6 Å, Y₃O₃ at 2.1 Å", "the potential has no spin, and was given Y in place of Gd"], "other_endings": ["in the same DFT with Y₂O₃ ending in Y₃O₃, YO₃ at 0.4 Å, YO₃ at 1.9 Å, Y₃O₂ at 2.2 Å, which ranks 0.08 J/m² behind: valence offset +1.02 eV, conduction offset +0.87 eV, dipole −0.86 eV and work of separation 1.71 J/m², with a bare ionisation energy of 5.92 eV for Y₂O₃ and Y–O nearest across (its joined cell's furthest atom, of O, moved 0.46 Å)"], "bonding": "shortest distance across 2.20 Å (Y–O, the film's atom first); contacts within 1.17 times their covalent radii and 0.7 Å of both atoms' shortest: Y–O 5.0 per nm² at 2.20–2.26 Å, O–Gd 3.7 per nm² at 2.25–2.35 Å", "structure": {"cell_A": [[5.285, 7.578, 0.0], [-5.285, 7.578, 0.0], [0.0, 0.0, 50.4]], "symbols": "O O Gd O Ga Ga O Gd O O O O Gd O Ga Ga O Gd O O O O Gd O Ga Ga O Gd O O O O Gd O Ga Ga O Gd O O O O Gd O Ga Ga O Gd O O O O Gd O Ga Ga O Gd O O O O Gd O Ga Ga O Gd O O O O Gd O Ga Ga O Gd O O O O Gd O Ga Ga O Gd O O O O Gd O Ga Ga O Gd O O O O Gd O Ga Ga O Gd O O O O Gd O Ga Ga O Gd O O O O Gd O Ga Ga O Gd O O O O Gd O Ga Ga O Gd O O Y O O O Y Y O O O Y O Y O O Y Y O O Y O Y O O O Y Y O O O Y O Y O O Y Y O O Y O Y O O O Y Y O O O Y O Y O O Y Y O O Y O Y O O O Y Y O O O Y O Y O O Y Y O O Y O Y O O O Y Y O O O Y O Y O O Y Y O O Y O", "substrate_atoms": 140, "positions_from_the_learned_potential_A": [[-1.74, 11.22, 6.54], [-1.73, 7.73, 6.54], [2.8, 5.69, 7.17], [0.56, 1.9, 7.15], [5.17, 7.71, 7.51], [-0.12, 3.66, 7.51], [-0.32, 13.26, 7.5], [-2.59, 9.48, 7.63], [1.57, 4.18, 8.47], [1.57, 7.18, 8.47], [-1.01, 10.97, 9.17], [-1.01, 7.97, 9.18], [0.15, 5.68, 9.79], [-3.21, 9.47, 9.94], [-2.65, 7.6, 10.14], [-2.65, 11.35, 10.14], [3.18, 5.68, 10.27], [-0.08, 9.47, 10.56], [1.07, 4.2, 11.28], [1.07, 7.16, 11.28], [-1.6, 10.98, 11.81], [-1.6, 7.97, 11.81], [2.55, 5.68, 12.57], [0.53, 1.89, 12.75], [0.0, 0.0, 12.92], [-0.0, 3.79, 12.92], [-0.53, 13.26, 13.09], [-2.55, 9.47, 13.27], [1.6, 4.18, 14.03], [1.6, 7.19, 14.03], [-1.05, 10.98, 14.58], [-1.05, 7.97, 14.58], [0.09, 5.68, 15.34], [-3.17, 9.47, 15.52], [-2.64, 7.58, 15.68], [2.64, 3.79, 15.68], [3.17, 5.68, 15.85], [-0.09, 9.47, 16.03], [1.05, 4.18, 16.79], [1.05, 7.19, 16.79], [-1.6, 10.98, 17.34], [-1.6, 7.97, 17.34], [2.55, 5.68, 18.1], [0.53, 1.89, 18.28], [0.0, 0.0, 18.45], [-0.0, 3.79, 18.45], [-0.53, 13.26, 18.61], [-2.55, 9.47, 18.8], [1.6, 4.18, 19.55], [1.6, 7.19, 19.55], [-1.06, 10.99, 20.16], [-1.08, 8.01, 20.08], [0.12, 5.67, 20.78], [-3.17, 9.48, 21.06], [-2.63, 7.59, 21.21], [2.64, 3.82, 21.32], [3.15, 5.67, 21.48], [-0.09, 9.46, 21.54], [0.91, 4.08, 22.15], [0.89, 7.29, 22.1], [-1.68, 11.05, 23.13], [-1.66, 8.02, 22.96], [2.77, 5.65, 24.31], [0.35, 1.83, 23.86], [-5.17, 7.48, 23.8], [0.01, 3.97, 23.77], [-0.36, 13.26, 24.19], [-2.8, 9.49, 24.5], [1.45, 3.95, 24.93], [1.53, 7.42, 24.81], [-1.74, 3.64, 6.54], [3.55, 7.73, 6.54], [-2.48, 5.69, 7.17], [0.56, 9.47, 7.15], [-0.12, 7.71, 7.51], [-0.12, 11.24, 7.51], [-0.32, 5.68, 7.5], [2.69, 9.48, 7.63], [1.57, 11.76, 8.47], [-3.72, 7.18, 8.47], [-1.01, 3.39, 9.17], [4.28, 7.97, 9.18], [0.15, 13.26, 9.79], [2.08, 9.47, 9.94], [2.63, 7.6, 10.14], [2.63, 11.35, 10.14], [-2.1, 5.68, 10.27], [-0.08, 1.89, 10.56], [1.07, 11.78, 11.28], [-4.22, 7.16, 11.28], [-1.6, 3.4, 11.81], [3.69, 7.97, 11.81], [-2.73, 5.68, 12.57], [0.53, 9.47, 12.75], [-0.0, 7.58, 12.92], [0.0, 11.37, 12.92], [-0.53, 5.68, 13.09], [2.73, 9.47, 13.27], [1.6, 11.76, 14.03], [-3.69, 7.19, 14.03], [-1.05, 3.4, 14.58], [4.24, 7.97, 14.58], [0.09, 13.26, 15.34], [2.12, 9.47, 15.52], [2.64, 7.58, 15.68], [2.64, 11.37, 15.68], [-2.12, 5.68, 15.85], [-0.09, 1.89, 16.03], [1.05, 11.76, 16.79], [-4.24, 7.19, 16.79], [-1.6, 3.4, 17.34], [3.69, 7.97, 17.34], [-2.73, 5.68, 18.1], [0.53, 9.47, 18.28], [-0.0, 7.58, 18.45], [0.0, 11.37, 18.45], [-0.53, 5.68, 18.61], [2.73, 9.47, 18.8], [1.6, 11.76, 19.55], [-3.69, 7.19, 19.55], [-1.07, 3.36, 20.09], [4.23, 7.95, 20.14], [0.01, 13.27, 20.8], [2.13, 9.47, 21.06], [2.63, 7.53, 21.29], [-2.63, 3.8, 21.19], [-2.06, 5.69, 21.4], [-0.1, 1.9, 21.56], [1.02, 11.78, 22.18], [-4.25, 7.16, 22.19], [-1.62, 3.37, 22.92], [3.67, 7.91, 22.99], [-2.77, 5.68, 23.6], [0.41, 9.52, 23.8], [0.01, 7.45, 23.74], [0.11, 11.44, 23.79], [-0.66, 5.71, 24.13], [2.62, 9.43, 24.34], [1.73, 11.55, 24.85], [-3.58, 7.34, 24.91], [-1.29, 5.28, 43.79], [-2.07, 11.51, 43.81], [2.48, 7.54, 43.86], [-0.01, 3.49, 43.75], [3.75, 9.4, 43.6], [-1.57, 9.43, 43.59], [-0.05, 0.28, 43.45], [2.51, 11.4, 43.52], [-2.19, 7.31, 43.63], [4.0, 5.97, 43.43], [0.06, 9.35, 42.24], [1.47, 3.97, 42.22], [-0.05, 5.78, 42.1], [0.41, 13.05, 41.95], [-3.83, 7.47, 41.98], [1.43, 7.54, 41.93], [-2.79, 9.55, 41.82], [2.9, 9.27, 41.59], [1.42, 11.09, 41.64], [2.82, 5.77, 41.58], [-1.19, 9.15, 40.22], [-0.03, 0.18, 40.17], [0.45, 3.66, 40.19], [-2.44, 7.2, 40.08], [-0.84, 5.63, 39.99], [-0.83, 13.23, 40.01], [-2.45, 4.07, 39.94], [0.41, 7.62, 39.85], [-0.06, 11.07, 39.84], [-1.16, 2.09, 39.78], [2.84, 5.54, 38.47], [-3.83, 7.78, 38.39], [-2.34, 9.58, 38.39], [2.49, 9.27, 38.24], [1.47, 3.74, 38.15], [1.47, 11.31, 38.15], [0.44, 13.36, 38.07], [-0.01, 5.47, 37.92], [1.48, 7.27, 37.91], [0.09, 1.93, 37.84], [-1.18, 12.96, 36.52], [-2.32, 3.97, 36.45], [-2.78, 7.44, 36.44], [0.09, 10.99, 36.36], [-1.51, 9.41, 36.29], [3.76, 9.42, 36.29], [0.09, 7.84, 36.21], [2.51, 3.81, 36.13], [2.97, 7.28, 36.13], [-1.18, 5.88, 36.05], [0.09, 1.75, 34.74], [1.47, 11.56, 34.66], [-0.01, 13.37, 34.66], [0.44, 5.48, 34.5], [1.47, 7.52, 34.42], [-3.82, 7.52, 34.42], [2.49, 9.57, 34.34], [-2.34, 9.26, 34.19], [1.46, 3.49, 34.18], [-2.45, 5.72, 34.1], [4.11, 9.17, 32.8], [-0.04, 7.76, 32.72], [0.42, 11.24, 32.71], [2.84, 7.21, 32.63], [-0.84, 13.21, 32.56], [-0.83, 5.63, 32.56], [-2.45, 11.64, 32.48], [-4.86, 7.6, 32.4], [-0.03, 3.5, 32.4], [-1.18, 9.67, 32.32], [-2.46, 5.55, 31.03], [1.47, 7.79, 30.91], [2.96, 9.58, 30.92], [-2.78, 9.26, 30.77], [1.47, 11.32, 30.71], [1.47, 3.72, 30.69], [0.47, 5.78, 30.64], [-0.04, 13.05, 30.47], [-3.81, 7.27, 30.48], [0.08, 9.52, 30.36], [-1.12, 5.37, 29.08], [-2.33, 11.54, 28.92], [2.53, 7.5, 28.95], [0.11, 3.39, 28.92], [3.79, 9.43, 28.77], [-1.53, 9.42, 28.74], [0.1, 0.29, 28.74], [2.57, 11.36, 28.73], [-2.29, 7.28, 28.68], [-1.19, 13.44, 28.54], [0.11, 9.36, 27.31], [1.47, 4.06, 27.19], [0.11, 5.81, 27.38], [0.55, 13.04, 27.33], [-3.78, 7.41, 27.12], [1.38, 7.51, 27.03], [-2.94, 9.51, 26.74], [2.94, 9.38, 26.54], [1.36, 11.07, 26.97], [2.87, 5.73, 26.56]], "relaxed_positions_A": [[-1.74, 11.22, 6.54], [-1.73, 7.73, 6.54], [2.8, 5.69, 7.17], [0.56, 1.9, 7.15], [5.17, 7.71, 7.51], [-0.12, 3.66, 7.51], [-0.32, 13.26, 7.5], [-2.59, 9.48, 7.63], [1.57, 4.18, 8.47], [1.57, 7.18, 8.47], [-1.01, 10.97, 9.17], [-1.01, 7.97, 9.18], [0.15, 5.68, 9.79], [-3.21, 9.47, 9.94], [-2.65, 7.6, 10.14], [-2.65, 11.35, 10.14], [3.18, 5.68, 10.27], [-0.08, 9.47, 10.56], [1.07, 4.2, 11.28], [1.07, 7.16, 11.28], [-1.6, 10.98, 11.81], [-1.6, 7.97, 11.81], [2.55, 5.68, 12.57], [0.53, 1.89, 12.75], [0.0, 0.0, 12.92], [0.0, 3.79, 12.92], [-0.53, 13.26, 13.09], [-2.55, 9.47, 13.27], [1.6, 4.18, 14.03], [1.6, 7.19, 14.03], [-1.05, 10.98, 14.58], [-1.05, 7.97, 14.58], [0.09, 5.68, 15.34], [-3.17, 9.47, 15.52], [-2.64, 7.58, 15.68], [2.64, 3.79, 15.68], [3.17, 5.68, 15.85], [-0.09, 9.47, 16.03], [1.05, 4.18, 16.79], [1.05, 7.19, 16.79], [-1.6, 10.98, 17.34], [-1.6, 7.97, 17.34], [2.55, 5.68, 18.1], [0.53, 1.89, 18.28], [0.0, 0.0, 18.45], [0.0, 3.79, 18.45], [-0.53, 13.26, 18.61], [-2.55, 9.47, 18.8], [1.6, 4.18, 19.55], [1.6, 7.19, 19.55], [-1.06, 11.01, 20.15], [-1.07, 7.99, 20.09], [0.13, 5.68, 20.81], [-3.13, 9.48, 21.09], [-2.62, 7.58, 21.21], [2.65, 3.82, 21.31], [3.13, 5.67, 21.49], [-0.09, 9.47, 21.57], [0.95, 4.07, 22.19], [0.93, 7.3, 22.15], [-1.64, 11.04, 23.09], [-1.64, 7.99, 22.97], [2.73, 5.66, 24.24], [0.31, 1.84, 23.92], [-5.17, 7.48, 23.83], [0.02, 3.94, 23.8], [-0.36, 13.25, 24.17], [-2.77, 9.49, 24.52], [1.46, 3.93, 24.97], [1.53, 7.45, 24.86], [-1.74, 3.64, 6.54], [3.55, 7.73, 6.54], [-2.48, 5.69, 7.17], [0.56, 9.47, 7.15], [-0.12, 7.71, 7.51], [-0.12, 11.24, 7.51], [-0.32, 5.68, 7.5], [2.69, 9.48, 7.63], [1.57, 11.76, 8.47], [-3.72, 7.18, 8.47], [-1.01, 3.39, 9.17], [4.28, 7.97, 9.18], [0.15, 13.26, 9.79], [2.08, 9.47, 9.94], [2.63, 7.6, 10.14], [2.63, 11.35, 10.14], [-2.1, 5.68, 10.27], [-0.08, 1.89, 10.56], [1.07, 11.78, 11.28], [-4.22, 7.16, 11.28], [-1.6, 3.4, 11.81], [3.69, 7.97, 11.81], [-2.73, 5.68, 12.57], [0.53, 9.47, 12.75], [0.0, 7.58, 12.92], [0.0, 11.37, 12.92], [-0.53, 5.68, 13.09], [2.73, 9.47, 13.27], [1.6, 11.76, 14.03], [-3.69, 7.19, 14.03], [-1.05, 3.4, 14.58], [4.24, 7.97, 14.58], [0.09, 13.26, 15.34], [2.12, 9.47, 15.52], [2.64, 7.58, 15.68], [2.64, 11.37, 15.68], [-2.12, 5.68, 15.85], [-0.09, 1.89, 16.03], [1.05, 11.76, 16.79], [-4.24, 7.19, 16.79], [-1.6, 3.4, 17.34], [3.69, 7.97, 17.34], [-2.73, 5.68, 18.1], [0.53, 9.47, 18.28], [0.0, 7.58, 18.45], [0.0, 11.37, 18.45], [-0.53, 5.68, 18.61], [2.73, 9.47, 18.8], [1.6, 11.76, 19.55], [-3.69, 7.19, 19.55], [-1.06, 3.38, 20.09], [4.23, 7.94, 20.13], [0.02, 13.27, 20.83], [2.16, 9.47, 21.1], [2.64, 7.53, 21.29], [-2.62, 3.8, 21.19], [-2.09, 5.69, 21.38], [-0.09, 1.89, 21.57], [1.04, 11.75, 22.21], [-4.24, 7.2, 22.22], [-1.6, 3.41, 22.92], [3.69, 7.89, 22.99], [-2.74, 5.68, 23.62], [0.38, 9.52, 23.87], [0.03, 7.47, 23.78], [0.12, 11.44, 23.83], [-0.6, 5.7, 24.13], [2.65, 9.44, 24.37], [1.73, 11.54, 24.9], [-3.6, 7.35, 24.94], [-1.26, 5.28, 43.83], [-2.04, 11.51, 43.84], [2.5, 7.54, 43.89], [0.02, 3.49, 43.78], [3.77, 9.4, 43.63], [-1.55, 9.43, 43.62], [-0.03, 0.28, 43.49], [2.54, 11.4, 43.56], [-2.16, 7.31, 43.66], [4.03, 5.97, 43.47], [0.09, 9.35, 42.27], [1.49, 3.97, 42.26], [-0.03, 5.78, 42.13], [0.43, 13.05, 41.98], [-3.8, 7.47, 42.01], [1.46, 7.54, 41.96], [-2.77, 9.55, 41.86], [2.92, 9.27, 41.63], [1.45, 11.09, 41.68], [2.84, 5.77, 41.62], [-1.16, 9.15, 40.25], [-0.0, 0.18, 40.2], [0.48, 3.66, 40.23], [-2.42, 7.2, 40.11], [-0.82, 5.63, 40.03], [-0.8, 13.23, 40.04], [-2.42, 4.07, 39.97], [0.43, 7.62, 39.89], [-0.03, 11.07, 39.88], [-1.13, 2.09, 39.81], [2.87, 5.54, 38.5], [-3.8, 7.78, 38.42], [-2.31, 9.58, 38.42], [2.52, 9.27, 38.27], [1.49, 3.74, 38.19], [1.49, 11.31, 38.19], [0.46, 13.36, 38.1], [0.01, 5.47, 37.95], [1.5, 7.27, 37.95], [0.12, 1.93, 37.87], [-1.15, 12.96, 36.56], [-2.29, 3.97, 36.48], [-2.75, 7.44, 36.48], [0.12, 10.99, 36.4], [-1.49, 9.41, 36.32], [3.78, 9.42, 36.32], [0.12, 7.84, 36.24], [2.54, 3.81, 36.17], [3.0, 7.28, 36.16], [-1.15, 5.88, 36.08], [0.12, 1.75, 34.77], [1.5, 11.56, 34.69], [0.01, 13.37, 34.69], [0.47, 5.48, 34.54], [1.49, 7.52, 34.45], [-3.79, 7.52, 34.46], [2.52, 9.57, 34.37], [-2.32, 9.26, 34.22], [1.49, 3.49, 34.22], [-2.42, 5.72, 34.14], [4.14, 9.17, 32.83], [-0.01, 7.76, 32.75], [0.44, 11.24, 32.74], [2.87, 7.21, 32.67], [-0.81, 13.21, 32.59], [-0.8, 5.63, 32.59], [-2.42, 11.64, 32.51], [-4.83, 7.6, 32.43], [-0.01, 3.5, 32.43], [-1.15, 9.67, 32.35], [-2.43, 5.55, 31.06], [1.49, 7.79, 30.96], [2.98, 9.57, 30.95], [-2.76, 9.26, 30.8], [1.49, 11.32, 30.75], [1.5, 3.72, 30.73], [0.5, 5.78, 30.67], [-0.01, 13.05, 30.5], [-3.79, 7.26, 30.52], [0.1, 9.52, 30.39], [-1.1, 5.36, 29.12], [-2.3, 11.54, 28.95], [2.56, 7.49, 28.99], [0.13, 3.39, 28.96], [3.81, 9.43, 28.82], [-1.51, 9.42, 28.79], [0.12, 0.28, 28.78], [2.6, 11.36, 28.77], [-2.27, 7.28, 28.72], [-1.17, 13.45, 28.57], [0.15, 9.35, 27.38], [1.5, 4.06, 27.23], [0.13, 5.8, 27.41], [0.59, 13.03, 27.38], [-3.76, 7.41, 27.17], [1.42, 7.5, 27.08], [-2.9, 9.51, 26.78], [2.98, 9.38, 26.59], [1.38, 11.07, 27.02], [2.89, 5.74, 26.58]], "largest_force_eV_per_A": 0.015}, "run_times": ["structure search with the learned potential PET-MAD and D3 (240 atoms): 578 s on 16 vCPUs (AMD EPYC).", "r²SCAN+rVV10 potentials and edges of a bulk crystal in our DFT code (20 atoms): 6 s on 16 vCPUs (AMD EPYC).", "HSE06 band edges of a bulk crystal in our DFT code (20 atoms): 21 s on 60 vCPUs (AMD EPYC).", "r²SCAN+rVV10 potentials and edges of a bulk crystal in our DFT code (40 atoms): 9 s on 16 vCPUs (AMD EPYC).", "HSE06 band edges of a bulk crystal in our DFT code (40 atoms): 12 s on 60 vCPUs (AMD EPYC).", "r²SCAN+rVV10 relaxation of a slab in our DFT code, 4 runs (140 to 240 atoms): 335 to 5,773 s each on 16 vCPUs (AMD EPYC, Intel Xeon).", "r²SCAN+rVV10 single point of a slab in our DFT code, 2 runs (240 atoms): 1,143 to 1,338 s each on 60 vCPUs (AMD EPYC, Intel Xeon).", "r²SCAN+rVV10 single point of a slab in our DFT code (140 atoms): 1,158 s on 16 vCPUs (Intel Xeon).", "r²SCAN+rVV10 relaxation of a slab in our DFT code, 2 runs (100 atoms): 39 to 71 s each on 16 vCPUs (AMD EPYC, Intel Xeon).", "r²SCAN+rVV10 single point of a slab in our DFT code, 2 runs (100 atoms): 92 to 97 s each on 16 vCPUs (AMD EPYC)."]}